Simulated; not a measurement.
{"material": "R32 Ni₃Se₂(01-12) on I4/mmm SrO₂(001)", "family": "metals on semiconductors and insulators", "design": {"substrate": "SrO2", "film": "Ni3Se2", "fit": 1}, "method": "One abrupt interface between two stoichiometric slabs in vacuum, at 0 K, with the film strained to the substrate. Indices are on the axes of each space group's standard setting. Each crystal was relaxed beforehand in r²SCAN+rVV10 in VASP. The learned potential PET-MAD ranked its faces and endings, and with D3 chose the arrangement, and but for magnetic metals and some other magnets set the film's thinning and inner displacements and each slab's far face, which DFT holds as they are. r²SCAN+rVV10 in our DFT code (PAW, 480 eV, dipole correction) relaxed up to 6 Å on each side of the interface, and the same atoms of each slab alone, for up to three pairs of endings. The values are those of the pair with the highest work of separation less the cost of its two cuts, which is the potential's less what the bare slabs gain in DFT. Band edges are those of the unstrained bulk crystals in HSE06, plus any spin–orbit shift from r²SCAN in VASP, lined up by the atoms' potentials in each slab's middle, and followed to the interface along any field there.", "check_against_measurements": {"summary": "The barriers were compared with published measurements on 249 pairs, whatever face was measured and with a pair's two barriers related by its measured gap, and were 0.45 eV off for electrons and 0.53 for holes (root mean square), with the largest misses on wide gaps. Their differences between two substrates under one metal beat predicting none, though for electrons only narrowly without the gaps of over 5 eV, but those between two metals on one substrate didn't: they were 0.44 eV off against 0.38, though 70% of those measured at 0.2 eV or more had the right sign. The works were compared with those of 62 pairs, mostly from liquid drops on ceramics or glass and then raised by 28% (the median by which the solid metals' calculated surface energies exceed their liquids' measured surface tensions), and were 0.76 J/m² too high on average, most of all on nitrides, SiC and diamond, and their differences were worse than predicting none (1.04 against 0.54 J/m²). The dipole is unchecked. Where two metals' barriers were calculated to differ by 0.65 eV or more, the measured difference was typically a third of that, so a ranking of metals is the calculation's, and may not hold in real contacts. The 25 electron barriers that were calculated at 0.6 eV or less, with 1.5 eV or more for holes, were 0.5 eV too low on average. About a fifth of the library was added after this comparison: most of its magnets, ordered alloys and semimetals, every crystal of over 24 atoms, and those with Pr, Nd or a noble gas. Eleven electron barriers with those metals, seven of them Cr's, were then 0.77 eV off, or 0.43 without Cr on BN, which was 2.2 eV too low. Three more were stopped unfinished.", "properties": {"electron barrier": {"bar": "missed, with an error in a change of substrate of 0.63 eV, against a bar of 0.40 and 1.31 for predicting no change", "least_change_taken_as_resolved": "0.65 eV"}, "hole barrier": {"bar": "missed, with an error in a change of substrate of 0.80 eV, against a bar of 0.40 and 1.71 for predicting no change", "least_change_taken_as_resolved": "0.8 eV"}}, "failed": {"a barrier's change between two metals on one substrate": "an error of 0.44 eV, against a bar of 0.40 and 0.38 for predicting no change", "work of separation": "an error in a change of 1.04 J/m², against a bar of 0.45 and 0.54 for predicting no change"}}, "known_limit": "Against measurements of liquid metals on crystals with a gap, this method's works of separation did worse than predicting no change. They are those of ideal, clean faces, and can be many times the measured ones, above all on diamond, SiC and nitrides. Our DFT code often warns that a k-mesh, which is shifted off Γ, lacks the crystal's symmetry. For 107 bulk crystals with that warning, the HSE06 gaps were within 0.1 eV of VASP's. Its effect on the slabs is untested.", "warnings": ["Nothing tests how far the two crystals would react in time, or whether this interface could be grown. Other faces, endings or oxygen contents can give very different values."], "substrate": {"formula": "SrO2", "space_group": "I4/mmm", "lattice_lengths_A": [3.532, 3.532, 6.64], "face": "(001)", "cells_in_the_ending": 1, "outer_planes_before_relaxing": "O, Sr at 0.7 Å, O at 1.5 Å", "on_the_relaxed_bare_face": "each element's outermost atom lies at a depth of 0.0 Å for O and 0.8 Å for Sr", "hse06_gap_eV": 4.7, "r2scan_rvv10_gap_without_spin_orbit_coupling_eV": 3.46, "spin_orbit_coupling_included": true, "bare_ionisation_energy_eV": 5.97, "bare_electron_affinity_eV": 1.27}, "film": {"formula": "Ni3Se2", "space_group": "R32", "lattice_lengths_A": [5.96, 5.96, 7.173], "face": "(01-12)", "cells_in_the_ending": 1, "outer_planes_before_relaxing": "Se, Ni at 0.8 Å, Ni at 1.5 Å, Ni at 2.3 Å (the cut goes through a plane of Se₂, and leaves it partly filled, with Se)", "on_the_relaxed_bare_face": "each element's outermost atom lies at a depth of 0.0 Å for Se and 0.8 Å for Ni", "note": "The lattice lengths are the unstrained crystal's, and the bare levels the strained film's.", "bare_work_function_eV": 4.9}, "fit": "3 cells of Ni₃Se₂(01-12) on 6 of SrO₂(001), with [2-201] along [100], in 74.8 Å² and 168 atoms; the film is strained by +3.0% and −3.0% in the plane and +0.1% along its normal", "values": {"electron_barrier_eV": 3.48, "hole_barrier_eV": 1.23, "work_of_separation_J_per_m2": 0.3, "shortest_distance_across_A": 3.07, "interface_dipole_eV": 0.16}, "standard_errors": {}, "definitions": {"electron_barrier_eV": "The substrate's conduction edge less the Fermi level.", "hole_barrier_eV": "The Fermi level less the substrate's valence edge.", "work_of_separation_J_per_m2": "The energy to part the interface into two relaxed slabs, with the film still strained.", "shortest_distance_across_A": "The shortest distance between an atom of the substrate and one of the film.", "interface_dipole_eV": "How far joining raises the film's levels against the substrate's, from where a common vacuum level puts them."}, "search": ["the learned potential PET-MAD, with D3's dispersion, relaxed 32 placings, and has a work of separation of 0.33 J/m² for this one", "SrO₂ ends, before relaxing and in one cell of its face, in O, Sr at 0.7 Å, O at 1.5 Å", "Ni₃Se₂ ends, before relaxing and in one cell of its face, in Se, Ni at 0.8 Å, Ni at 1.5 Å, Ni at 2.3 Å (the cut goes through a plane of Se₂, and leaves it partly filled, with Se)", "Ni₃Se₂ is chiral, and the search may have laid it in either hand"], "other_endings": [], "bonding": "shortest distance across 3.07 Å (Se–O, the film's atom first); contacts within 1.17 times their covalent radii and 0.7 Å of both atoms' shortest: Se–Sr 4.0 per nm² at 3.35–3.64 Å", "structure": {"cell_A": [[7.063, 0.0, 0.0], [0.0, 10.595, 0.0], [0.0, 0.0, 46.08]], "symbols": "O Sr O O Sr O O Sr O O Sr O O Sr O O Sr O O Sr O O Sr O O Sr O O Sr O O Sr O O Sr O O Sr O O Sr O O Sr O O Sr O O Sr O O Sr O O Sr O O Sr O O Sr O O Sr O O Sr O O Sr O O Sr O O Sr O O Sr O O Sr O O Sr O O Sr O O Sr O O Sr O O Sr O O Sr O O Sr O O Sr O Se Ni Ni Ni Se Se Ni Ni Ni Se Se Ni Ni Ni Se Se Ni Ni Ni Se Se Ni Ni Ni Se Se Ni Ni Ni Se Se Ni Ni Ni Se Se Ni Ni Ni Se Se Ni Ni Ni Se Se Ni Ni Ni Se Se Ni Ni Ni Se Se Ni Ni Ni Se", "substrate_atoms": 108, "positions_from_the_learned_potential_A": [[3.53, 3.52, 6.77], [1.76, 1.76, 7.57], [3.53, 3.53, 8.28], [1.76, 1.77, 10.12], [7.06, 0.0, 10.87], [1.77, 1.77, 11.61], [0.0, 0.0, 13.43], [1.77, 1.77, 14.18], [0.0, 0.0, 14.93], [1.77, 1.77, 16.75], [0.0, 0.0, 17.5], [1.77, 1.77, 18.25], [0.0, 0.0, 20.07], [1.77, 1.76, 20.83], [0.0, 10.59, 21.56], [1.76, 1.78, 23.41], [0.01, 10.59, 24.12], [1.77, 1.77, 24.92], [3.53, 7.06, 6.77], [1.76, 5.29, 7.57], [3.53, 7.06, 8.28], [1.76, 5.3, 10.12], [7.06, 3.53, 10.87], [1.77, 5.3, 11.61], [0.0, 3.53, 13.43], [1.77, 5.3, 14.18], [0.0, 3.53, 14.93], [1.77, 5.3, 16.75], [0.0, 3.53, 17.5], [1.77, 5.3, 18.25], [0.0, 3.53, 20.07], [1.77, 5.29, 20.83], [0.01, 3.53, 21.56], [1.78, 5.29, 23.41], [7.06, 3.54, 24.15], [1.78, 5.29, 24.92], [3.53, 10.59, 6.77], [1.76, 8.82, 7.57], [3.53, 10.59, 8.28], [1.76, 8.83, 10.12], [7.06, 7.06, 10.87], [1.77, 8.83, 11.61], [0.0, 7.06, 13.43], [1.77, 8.83, 14.18], [0.0, 7.06, 14.93], [1.77, 8.83, 16.75], [0.0, 7.06, 17.5], [1.77, 8.83, 18.25], [0.0, 7.06, 20.07], [1.77, 8.83, 20.82], [0.0, 7.06, 21.56], [1.77, 8.83, 23.37], [7.06, 7.06, 24.14], [1.77, 8.83, 24.87], [7.06, 3.52, 6.77], [5.29, 1.76, 7.57], [7.06, 3.53, 8.28], [5.29, 1.77, 10.12], [3.53, 0.0, 10.87], [5.3, 1.77, 11.61], [3.53, 0.0, 13.43], [5.3, 1.77, 14.18], [3.53, 0.0, 14.93], [5.3, 1.77, 16.75], [3.53, 0.0, 17.5], [5.3, 1.77, 18.25], [3.53, 0.0, 20.07], [5.3, 1.76, 20.83], [3.54, 10.59, 21.56], [5.31, 1.75, 23.39], [3.53, 0.0, 24.15], [5.31, 1.75, 24.89], [7.06, 7.06, 6.77], [5.29, 5.29, 7.57], [7.06, 7.06, 8.28], [5.29, 5.3, 10.12], [3.53, 3.53, 10.87], [5.3, 5.3, 11.61], [3.53, 3.53, 13.43], [5.3, 5.3, 14.18], [3.53, 3.53, 14.93], [5.3, 5.3, 16.75], [3.53, 3.53, 17.5], [5.3, 5.3, 18.25], [3.53, 3.53, 20.07], [5.3, 5.29, 20.83], [3.54, 3.53, 21.57], [5.29, 5.31, 23.39], [3.54, 3.53, 24.15], [5.3, 5.3, 24.89], [7.06, 10.59, 6.77], [5.29, 8.82, 7.57], [7.06, 10.59, 8.28], [5.29, 8.83, 10.12], [3.53, 7.06, 10.87], [5.3, 8.83, 11.61], [3.53, 7.06, 13.43], [5.3, 8.83, 14.18], [3.53, 7.06, 14.93], [5.3, 8.83, 16.75], [3.53, 7.06, 17.5], [5.3, 8.83, 18.25], [3.53, 7.06, 20.07], [5.3, 8.83, 20.83], [3.54, 7.06, 21.56], [5.29, 8.83, 23.43], [3.53, 7.07, 24.14], [5.3, 8.83, 24.93], [3.65, 6.67, 39.31], [5.16, 8.21, 38.49], [4.43, 10.4, 37.64], [4.38, 6.28, 37.08], [1.48, 8.61, 36.38], [4.92, 8.49, 36.26], [3.22, 9.94, 35.56], [6.75, 8.57, 34.85], [2.06, 8.16, 34.11], [3.86, 6.84, 33.42], [2.62, 10.33, 33.33], [5.6, 8.2, 32.61], [4.44, 10.38, 31.88], [4.45, 6.4, 31.16], [1.59, 8.67, 30.5], [4.98, 8.56, 30.36], [3.38, 10.0, 29.66], [4.44, 5.01, 29.1], [2.0, 8.48, 28.24], [2.72, 10.55, 27.47], [6.01, 10.2, 39.31], [0.45, 1.15, 38.49], [6.79, 3.33, 37.64], [6.74, 9.81, 37.08], [3.84, 1.55, 36.38], [0.21, 1.42, 36.26], [5.58, 2.87, 35.56], [2.04, 1.51, 34.85], [4.41, 1.09, 34.11], [6.22, 10.37, 33.42], [4.97, 3.26, 33.33], [0.89, 1.13, 32.61], [6.8, 3.31, 31.88], [6.81, 9.93, 31.16], [3.94, 1.6, 30.49], [0.27, 1.49, 30.36], [5.72, 2.94, 29.66], [6.79, 8.52, 29.1], [4.35, 1.43, 28.24], [5.06, 3.5, 27.47], [1.3, 3.14, 39.31], [2.8, 4.68, 38.49], [2.08, 6.86, 37.64], [2.03, 2.74, 37.08], [6.19, 5.08, 36.38], [2.56, 4.96, 36.26], [0.87, 6.4, 35.56], [4.4, 5.04, 34.85], [6.77, 4.62, 34.11], [1.51, 3.31, 33.42], [0.26, 6.79, 33.33], [3.24, 4.66, 32.61], [2.09, 6.84, 31.88], [2.1, 2.86, 31.16], [6.3, 5.13, 30.5], [2.62, 5.02, 30.36], [1.02, 6.47, 29.66], [2.08, 1.46, 29.09], [6.7, 4.96, 28.24], [0.37, 7.03, 27.47]], "relaxed_positions_A": [[3.53, 3.52, 6.77], [1.76, 1.76, 7.57], [3.53, 3.53, 8.28], [1.76, 1.77, 10.12], [7.06, 0.0, 10.87], [1.77, 1.77, 11.61], [0.0, 0.0, 13.43], [1.77, 1.77, 14.18], [0.0, 0.0, 14.93], [1.77, 1.77, 16.75], [0.0, 0.0, 17.5], [1.77, 1.77, 18.25], [0.0, 0.0, 20.07], [1.77, 1.76, 20.83], [0.0, 10.59, 21.56], [1.76, 1.78, 23.4], [0.0, 10.59, 24.11], [1.76, 1.76, 24.9], [3.53, 7.06, 6.77], [1.76, 5.29, 7.57], [3.53, 7.06, 8.28], [1.76, 5.3, 10.12], [7.06, 3.53, 10.87], [1.77, 5.3, 11.61], [0.0, 3.53, 13.43], [1.77, 5.3, 14.18], [0.0, 3.53, 14.93], [1.77, 5.3, 16.75], [0.0, 3.53, 17.5], [1.77, 5.3, 18.25], [0.0, 3.53, 20.07], [1.77, 5.3, 20.83], [-0.0, 3.53, 21.56], [1.77, 5.28, 23.4], [7.06, 3.53, 24.12], [1.77, 5.3, 24.9], [3.53, 10.59, 6.77], [1.76, 8.82, 7.57], [3.53, 10.59, 8.28], [1.76, 8.83, 10.12], [7.06, 7.06, 10.87], [1.77, 8.83, 11.61], [0.0, 7.06, 13.43], [1.77, 8.83, 14.18], [0.0, 7.06, 14.93], [1.77, 8.83, 16.75], [0.0, 7.06, 17.5], [1.77, 8.83, 18.25], [0.0, 7.06, 20.07], [1.77, 8.83, 20.82], [0.0, 7.06, 21.56], [1.77, 8.83, 23.39], [7.06, 7.06, 24.1], [1.76, 8.83, 24.89], [7.06, 3.52, 6.77], [5.29, 1.76, 7.57], [7.06, 3.53, 8.28], [5.29, 1.77, 10.12], [3.53, 0.0, 10.87], [5.3, 1.77, 11.61], [3.53, 0.0, 13.43], [5.3, 1.77, 14.18], [3.53, 0.0, 14.93], [5.3, 1.77, 16.75], [3.53, 0.0, 17.5], [5.3, 1.77, 18.25], [3.53, 0.0, 20.07], [5.3, 1.76, 20.83], [3.53, 10.59, 21.56], [5.3, 1.75, 23.4], [3.54, -0.0, 24.11], [5.3, 1.77, 24.9], [7.06, 7.06, 6.77], [5.29, 5.29, 7.57], [7.06, 7.06, 8.28], [5.29, 5.3, 10.12], [3.53, 3.53, 10.87], [5.3, 5.3, 11.61], [3.53, 3.53, 13.43], [5.3, 5.3, 14.18], [3.53, 3.53, 14.93], [5.3, 5.3, 16.75], [3.53, 3.53, 17.5], [5.3, 5.3, 18.25], [3.53, 3.53, 20.07], [5.3, 5.3, 20.82], [3.53, 3.53, 21.56], [5.29, 5.3, 23.38], [3.53, 3.53, 24.12], [5.3, 5.3, 24.88], [7.06, 10.59, 6.77], [5.29, 8.82, 7.57], [7.06, 10.59, 8.28], [5.29, 8.83, 10.12], [3.53, 7.06, 10.87], [5.3, 8.83, 11.61], [3.53, 7.06, 13.43], [5.3, 8.83, 14.18], [3.53, 7.06, 14.93], [5.3, 8.83, 16.75], [3.53, 7.06, 17.5], [5.3, 8.83, 18.25], [3.53, 7.06, 20.07], [5.3, 8.83, 20.83], [3.53, 7.06, 21.56], [5.3, 8.83, 23.4], [3.53, 7.06, 24.11], [5.3, 8.83, 24.9], [3.68, 6.66, 39.25], [5.18, 8.2, 38.43], [4.46, 10.39, 37.58], [4.41, 6.27, 37.02], [1.51, 8.6, 36.33], [4.94, 8.48, 36.2], [3.25, 9.93, 35.5], [6.78, 8.56, 34.79], [2.08, 8.15, 34.06], [3.89, 6.83, 33.36], [2.64, 10.32, 33.27], [5.62, 8.19, 32.55], [4.47, 10.37, 31.82], [4.46, 6.4, 31.1], [1.6, 8.66, 30.45], [4.98, 8.56, 30.31], [3.35, 10.01, 29.6], [4.44, 5.03, 29.03], [1.98, 8.47, 28.17], [2.66, 10.56, 27.43], [6.03, 10.2, 39.25], [0.47, 1.14, 38.43], [6.82, 3.32, 37.58], [6.76, 9.8, 37.02], [3.87, 1.54, 36.33], [0.24, 1.42, 36.2], [5.6, 2.86, 35.5], [2.07, 1.5, 34.79], [4.44, 1.08, 34.06], [6.24, 10.36, 33.36], [5.0, 3.25, 33.27], [0.91, 1.13, 32.55], [6.82, 3.3, 31.82], [6.82, 9.93, 31.11], [3.96, 1.59, 30.44], [0.28, 1.49, 30.31], [5.7, 2.95, 29.6], [6.79, 8.56, 29.03], [4.34, 1.41, 28.17], [5.04, 3.5, 27.43], [1.33, 3.13, 39.25], [2.83, 4.67, 38.43], [2.11, 6.86, 37.58], [2.06, 2.74, 37.02], [6.22, 5.07, 36.33], [2.59, 4.95, 36.2], [0.9, 6.4, 35.5], [4.43, 5.03, 34.79], [6.79, 4.62, 34.06], [1.53, 3.3, 33.36], [0.29, 6.79, 33.27], [3.27, 4.66, 32.55], [2.11, 6.84, 31.82], [2.11, 2.86, 31.1], [6.31, 5.12, 30.45], [2.63, 5.02, 30.31], [1.0, 6.48, 29.6], [2.09, 1.5, 29.03], [6.7, 4.94, 28.17], [0.31, 7.03, 27.43]], "largest_force_eV_per_A": 0.038}, "run_times": ["structure search with the learned potential PET-MAD and D3 (168 atoms): 246 s on 16 vCPUs (Intel Xeon).", "r²SCAN+rVV10 potentials and edges of a bulk crystal in our DFT code (3 atoms): 7 s on 16 vCPUs (Intel Xeon).", "HSE06 band edges of a bulk crystal in our DFT code (3 atoms): 8 s on 16 vCPUs (Intel Xeon).", "r²SCAN+rVV10 relaxation of a slab in our DFT code, 3 runs (60 to 168 atoms): 85 to 646 s each on 16 vCPUs (Intel Xeon).", "r²SCAN+rVV10 single point of a slab in our DFT code (168 atoms): 583 s on 60 vCPUs (Intel Xeon).", "r²SCAN+rVV10 single point of a slab in our DFT code, 2 runs (60 to 108 atoms): 276 to 389 s each on 16 vCPUs (Intel Xeon)."]}